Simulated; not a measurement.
{"formula": "MnFe3Te4", "space_group": "Cm", "property": "phonon spectrum", "method": {"name": "harmonic phonons by finite displacements in r²SCAN", "program": "The DFT code for the forces and phonopy 4.13 for the interpolation, with our own scripts for the force constants and sums", "known_error": "In our tests of r²SCAN on magnetic insulators, mostly with a U, the highest optical frequency at Γ, without any longitudinal shift, was typically 1% from the measured one and at worst 35% (17 crystals), and the entropy, which lacks the spins' part, up to 22% too low (4)."}, "notes": ["The force constants are from frozen waves at 6 distinct wavevectors, on a superlattice that is at least 11 Å across.", "The sums over the modes are given whether or not the crystal survives to each temperature, and leave out anharmonicity, thermal expansion and the spins' part.", "An instability between the calculated wavevectors could be missed, as could a weak one to a uniform strain.", "The Debye temperature is that of a Debye spectrum with the same mean frequency, and can lie far from the usual one, which rests on the sound waves.", "The dispersion's lines are in the reciprocal axes of the conventional cell, and run from Γ up to the wave that doubles the primitive cell. A point with * is interpolated, which is least sure for the lowest branches, and can make a real mode imaginary. Without the LO–TO splitting, its longitudinal modes may be too low at ζ = 0, and any interpolated point is less sure.", "Wavevectors q are in the reciprocal axes of the conventional cell.", "The values leave out spin–orbit coupling.", "The remaining notes are on the crystal's structure and ground state.", "r²SCAN's large moments can open a gap in a chalcogenide or pnictide of Fe, Co or Ni that is really a metal, as FeSe is, though a real gap may also be over twice as wide.", "r²SCAN can choose the wrong magnetic order, or give one to a crystal that really has none."], "caution": "Some of these results are doubtful; see the notes after them.", "values": {"has_imaginary_modes": false, "highest_frequency_cm-1": 225, "optical_frequencies_at_gamma_cm-1": [52, 57, 58, 79, 84, 87, 125, 127, 130, 160, 164, 169, 192, 193, 194, 194, 200, 202, 216, 218, 225], "frequencies_at_zone_boundary_cm-1": {"q = (1, 0, 1/2)": [34, 41, 41, 50, 54, 58, 62, 64, 109, 119, 119, 124, 172, 174, 180, 186, 191, 192, 193, 198, 202, 212, 212, 220], "q = (0, 0, 1/2)": [35, 37, 46, 51, 58, 62, 79, 85, 91, 110, 122, 122, 162, 165, 179, 185, 190, 193, 195, 199, 202, 214, 215, 225], "q = (1/2, 1/2, 0)": [36, 37, 48, 54, 58, 63, 81, 82, 86, 111, 119, 124, 160, 167, 176, 190, 192, 195, 196, 198, 202, 214, 217, 222], "q = (1, 0, 0)": [36, 47, 50, 52, 59, 63, 67, 87, 93, 111, 112, 122, 165, 171, 177, 188, 190, 195, 195, 197, 201, 214, 217, 219], "q = (1/2, 1/2, 1/2)": [37, 47, 49, 54, 59, 61, 66, 88, 95, 110, 114, 123, 163, 176, 176, 187, 190, 191, 195, 198, 203, 210, 214, 222]}, "dispersion_cm-1": {"(ζ, 0, 0)": {"ζ = 0": [0, 0, 0, 52, 57, 57, 79, 84, 87, 125, 127, 130, 160, 164, 169, 192, 193, 194, 194, 200, 202, 216, 218, 225], "ζ = 1/4*": [17, 17, 29, 52, 57, 59, 79, 83, 88, 124, 124, 127, 162, 165, 168, 192, 194, 194, 194, 200, 202, 215, 218, 224], "ζ = 1/2*": [30, 34, 49, 50, 57, 60, 76, 83, 90, 117, 119, 124, 166, 166, 170, 191, 193, 195, 195, 199, 202, 214, 217, 222], "ζ = 3/4*": [36, 46, 46, 54, 58, 65, 69, 86, 92, 112, 114, 122, 165, 169, 174, 190, 191, 195, 195, 197, 202, 214, 217, 220], "ζ = 1": [36, 47, 50, 52, 59, 63, 67, 87, 93, 111, 112, 122, 165, 171, 177, 188, 190, 195, 195, 197, 201, 214, 217, 219]}, "(0, ζ, 0)": {"ζ = 0": [0, 0, 0, 52, 57, 57, 79, 84, 87, 125, 127, 130, 160, 164, 169, 192, 193, 194, 194, 200, 202, 216, 218, 225], "ζ = 1/4*": [13, 17, 26, 53, 56, 59, 81, 84, 86, 122, 124, 128, 162, 166, 168, 191, 193, 194, 195, 199, 202, 215, 218, 224], "ζ = 1/2*": [26, 33, 46, 51, 58, 60, 81, 83, 86, 115, 120, 123, 165, 167, 171, 190, 193, 193, 196, 198, 202, 215, 217, 222], "ζ = 3/4*": [35, 44, 49, 49, 60, 62, 73, 86, 91, 111, 115, 122, 165, 169, 175, 189, 191, 194, 196, 197, 202, 214, 217, 220], "ζ = 1": [36, 47, 50, 52, 59, 63, 67, 87, 93, 111, 112, 122, 165, 171, 177, 188, 190, 195, 195, 197, 201, 214, 217, 219]}, "(0, 0, ζ)": {"ζ = 0": [0, 0, 0, 52, 57, 57, 79, 84, 87, 125, 127, 130, 160, 164, 169, 192, 193, 194, 194, 200, 202, 216, 218, 225], "ζ = 1/8*": [11, 12, 20, 52, 57, 57, 79, 84, 87, 124, 127, 128, 160, 164, 171, 192, 192, 194, 194, 200, 202, 216, 217, 225], "ζ = 1/4*": [21, 24, 38, 52, 56, 59, 79, 85, 88, 119, 125, 126, 161, 164, 174, 190, 193, 193, 194, 200, 202, 215, 216, 225], "ζ = 3/8*": [30, 33, 49, 52, 53, 61, 79, 85, 90, 113, 123, 123, 162, 165, 177, 187, 191, 194, 195, 199, 202, 215, 215, 225], "ζ = 1/2": [35, 37, 46, 51, 58, 62, 79, 85, 91, 110, 122, 122, 162, 165, 179, 185, 190, 193, 195, 199, 202, 214, 215, 225]}}, "density_of_states": {"bin_width_cm-1": 20, "percent_of_modes": [0, 6, 16, 8, 7, 8, 5, 0, 12, 21, 13, 4]}, "mean_frequency_cm-1": 134, "mean_frequency_by_element_cm-1": {"Mn": 168, "Fe": 162, "Te": 105}, "debye_temperature_of_the_mean_frequency_K": 257, "widest_gap_cm-1": 30, "branch_groups": [{"branches": 12, "range_cm-1": [0, 130], "kinetic_energy_percent": {"Te": 77, "Fe": 18}}, {"branches": 9, "range_cm-1": [160, 203], "kinetic_energy_percent": {"Fe": 61, "Te": 22, "Mn": 17}}, {"branches": 3, "range_cm-1": [210, 225], "kinetic_energy_percent": {"Fe": 44, "Mn": 31, "Te": 25}}], "zero_point_energy_meV_per_atom": 24.9, "vibrational_free_energy_meV_per_atom": {"50 K": 24, "100 K": 18, "200 K": -8, "298 K": -44, "600 K": -200, "1000 K": -466}, "vibrational_entropy_J_per_K_mol_atoms": {"50 K": 6.9, "100 K": 16.6, "200 K": 31.0, "298 K": 40.3, "600 K": 57.4, "1000 K": 70.0}, "isochoric_heat_capacity_J_per_K_mol_atoms": {"50 K": 10.1, "100 K": 18.0, "200 K": 22.8, "298 K": 23.9, "600 K": 24.7, "1000 K": 24.8}, "isochoric_specific_heat_at_298_K_J_per_g_K": 0.261, "mean_on_site_force_constant_N_per_m": {"Mn": 100, "Fe": 98, "Te": 108}, "rms_displacement_along_one_axis_at_298_K_Å": {"Mn": 0.115, "Fe": 0.129, "Te": 0.122}, "rms_displacement_along_one_axis_at_0_K_Å": {"Mn": 0.048, "Fe": 0.051, "Te": 0.042}, "rms_displacement_by_axis_at_298_K_Å": {"Mn": {"a": 0.112, "b": 0.116, "c": 0.115}, "Fe": {"a": 0.131, "b": 0.129, "c": 0.126}, "Te": {"a": 0.121, "b": 0.123, "c": 0.12}}}, "structure": {"cell": {"a": 8.335, "b": 8.451, "c": 6.155, "beta": 91.94}, "sites": [["Mn", "2a", 0, 0, 0], ["Fe", "2a", 0.0187, 0, 0.5086], ["Fe", "4b", 0.2696, 0.2561, 0.0052], ["Te", "2a", 0.2694, 0, 0.2554], ["Te", "2a", 0.7511, 0, 0.2734], ["Te", "4b", 0.0135, 0.2598, 0.742]], "relaxed_in": "r²SCAN", "starting_structure": "a guess, made by putting other elements into a known structure and scaling its cell"}, "ground_state": {"method": "r²SCAN", "program": "dft", "energy_above_hull_meV_per_atom": 107, "magnetic_order": "antiferromagnetic", "kind_of_order_is_decided_in_this_method": false}, "notes_on_the_results": {"notes": ["With so small a gap the electrons are smeared by 0.15 eV, as a metal's are, which can put some of them across it.", "The band gap in r²SCAN is too small for Born charges, so the LO–TO splitting is left out near Γ, and the top of each band of modes may be too low. So may the highest frequency, and any gap between the bands may be too wide or not be real.", "The zone's boundary is listed only where a wave doubles the cell. The softest mode there has 71% of its kinetic energy on Te and 29% on Fe.", "The forces are those of its calculated antiferromagnetic order at 0 K.", "The remaining notes are on the crystal's structure and ground state.", "The crystal's relaxation began in space group P-43m with 8 atoms in the primitive cell, and didn't keep that symmetry.", "The magnetic order is undecided, since the states that were compared may fill their orbitals differently."]}, "run_times": {"this_property": ["r²SCAN single point, 121 runs (spin-polarised): from 2.1 min (16 atoms, 216 k-points) to 18 min (32 atoms, 108 k-points) on 16 vCPUs, summing to 11 h.", "phonopy, phonon spectrum and thermal properties from given force constants (8 atoms): 1 s on 4 vCPUs (AMD EPYC).", "phonopy, phonon density of states from given force constants (8 atoms): 1 s on 4 vCPUs (AMD EPYC).", "phonopy, phonon dispersion from given force constants (8 atoms): 1 s on 4 vCPUs (AMD EPYC).", "Together these used 169 vCPU-hours."]}}